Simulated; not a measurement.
{"material": "Pm-3m TiIr₃(100) on F-43m GaSb(100)", "family": "metals on semiconductors and insulators", "design": {"substrate": "GaSb", "film": "TiIr3", "fit": 1}, "method": "One abrupt interface between two stoichiometric slabs in vacuum, at 0 K, with the film strained to the substrate. Indices are on the axes of each space group's standard setting. Each crystal was relaxed beforehand in r²SCAN+rVV10 in VASP. The learned potential PET-MAD ranked its faces and endings, and with D3 chose the arrangement, and but for magnetic metals and some other magnets set the film's thinning and inner displacements and each slab's far face, which DFT holds as they are. r²SCAN+rVV10 in our DFT code (PAW, 480 eV, dipole correction) relaxed up to 6 Å on each side of the interface, and the same atoms of each slab alone, for up to three pairs of endings. The values are those of the pair with the highest work of separation less the cost of its two cuts, which is the potential's less what the bare slabs gain in DFT. Band edges are those of the unstrained bulk crystals in HSE06, plus any spin–orbit shift from r²SCAN in VASP, lined up by the atoms' potentials in each slab's middle, and followed to the interface along any field there.", "check_against_measurements": {"summary": "The barriers were compared with published measurements on 249 pairs, whatever face was measured and with a pair's two barriers related by its measured gap, and were 0.45 eV off for electrons and 0.53 for holes (root mean square), with the largest misses on wide gaps. Their differences between two substrates under one metal beat predicting none, though for electrons only narrowly without the gaps of over 5 eV, but those between two metals on one substrate didn't: they were 0.44 eV off against 0.38, though 70% of those measured at 0.2 eV or more had the right sign. The works were compared with those of 62 pairs, mostly from liquid drops on ceramics or glass and then raised by 28% (the median by which the solid metals' calculated surface energies exceed their liquids' measured surface tensions), and were 0.76 J/m² too high on average, most of all on nitrides, SiC and diamond, and their differences were worse than predicting none (1.04 against 0.54 J/m²). The dipole is unchecked. Where two metals' barriers were calculated to differ by 0.65 eV or more, the measured difference was typically a third of that, so a ranking of metals is the calculation's, and may not hold in real contacts. The 25 electron barriers that were calculated at 0.6 eV or less, with 1.5 eV or more for holes, were 0.5 eV too low on average. About a fifth of the library was added after this comparison: most of its magnets, ordered alloys and semimetals, every crystal of over 24 atoms, and those with Pr, Nd or a noble gas. Eleven electron barriers with those metals, seven of them Cr's, were then 0.77 eV off, or 0.43 without Cr on BN, which was 2.2 eV too low. Three more were stopped unfinished.", "properties": {"electron barrier": {"bar": "missed, with an error in a change of substrate of 0.63 eV, against a bar of 0.40 and 1.31 for predicting no change", "least_change_taken_as_resolved": "0.65 eV"}, "hole barrier": {"bar": "missed, with an error in a change of substrate of 0.80 eV, against a bar of 0.40 and 1.71 for predicting no change", "least_change_taken_as_resolved": "0.8 eV"}}, "failed": {"a barrier's change between two metals on one substrate": "an error of 0.44 eV, against a bar of 0.40 and 0.38 for predicting no change", "work of separation": "an error in a change of 1.04 J/m², against a bar of 0.45 and 0.54 for predicting no change"}}, "known_limit": "Against measurements of liquid metals on crystals with a gap, this method's works of separation did worse than predicting no change. They are those of ideal, clean faces, and can be many times the measured ones, above all on diamond, SiC and nitrides. Our DFT code often warns that a k-mesh, which is shifted off Γ, lacks the crystal's symmetry. For 107 bulk crystals with that warning, the HSE06 gaps were within 0.1 eV of VASP's. Its effect on the slabs is untested.", "warnings": ["Nothing tests how far the two crystals would react in time, or whether this interface could be grown. Other faces, endings or oxygen contents can give very different values."], "caution": "Some of these results are doubtful; see the notes after them.", "substrate": {"formula": "GaSb", "space_group": "F-43m", "lattice_lengths_A": [6.11, 6.11, 6.11], "face": "(100)", "cells_in_the_ending": 2, "outer_planes_before_relaxing": "Ga, Sb₂ at 1.5 Å", "on_the_relaxed_bare_face": "each element's outermost atom lies at a depth of 0.0 Å for Ga and 0.1 Å for Sb", "hse06_gap_eV": 0.61, "r2scan_rvv10_gap_without_spin_orbit_coupling_eV": 0.49, "spin_orbit_coupling_included": true, "bare_ionisation_energy_eV": 4.34, "bare_electron_affinity_eV": 3.73}, "film": {"formula": "TiIr3", "space_group": "Pm-3m", "lattice_lengths_A": [3.841, 3.841, 3.841], "face": "(100)", "cells_in_the_ending": 1, "outer_planes_before_relaxing": "Ir₂, TiIr at 1.9 Å", "on_the_relaxed_bare_face": "each element's outermost atom lies at a depth of 0.0 Å for Ir and 1.8 Å for Ti", "note": "The lattice lengths are the unstrained crystal's, and the bare levels the strained film's.", "bare_work_function_eV": 5.16}, "fit": "5 cells of TiIr₃(100) on 4 of GaSb(100), with [02-1] along [01-1], in 74.7 Å² and 124 atoms; the film is strained by +0.6% and +0.6% in the plane and −0.5% along its normal", "values": {"electron_barrier_eV": 0.71, "hole_barrier_eV": -0.09, "work_of_separation_J_per_m2": 3.42, "shortest_distance_across_A": 2.49, "interface_dipole_eV": 0.72}, "standard_errors": {"electron_barrier_eV": 0.2, "hole_barrier_eV": 0.2, "interface_dipole_eV": 0.2}, "definitions": {"electron_barrier_eV": "The substrate's conduction edge less the Fermi level.", "hole_barrier_eV": "The Fermi level less the substrate's valence edge.", "work_of_separation_J_per_m2": "The energy to part the interface into two relaxed slabs, with the film still strained.", "shortest_distance_across_A": "The shortest distance between an atom of the substrate and one of the film.", "interface_dipole_eV": "How far joining raises the film's levels against the substrate's, from where a common vacuum level puts them.", "standard_errors": "Rough allowances for tied endings, a field in a slab, charge in r²SCAN's bands or a semimetal's gap on the k-mesh. They aren't statistical, and leave out the method's own error."}, "search": ["the learned potential PET-MAD, with D3's dispersion, relaxed 32 placings of 4 pairs of endings, and has a work of separation of 3.40 J/m² for this one", "GaSb(100) is made neutral by a partly filled outer plane, and ends, before relaxing and in 2 cells of its face, in Ga, Sb₂ at 1.5 Å", "TiIr₃ ends, before relaxing and in one cell of its face, in Ir₂, TiIr at 1.9 Å"], "other_endings": ["in the same DFT with GaSb ending in Sb, Ga₂ at 1.5 Å, which ranks 0.14 J/m² behind: electron barrier 0.70 eV, hole barrier −0.09 eV, dipole +0.04 eV and work of separation 3.54 J/m², with a bare ionisation energy of 5.03 eV for GaSb and Ir–Ga nearest across (its joined cell's furthest atom, of Sb, moved 1.21 Å; less sure, for a field in a slab, a negative barrier, states deep in a bare slab's gap and a rearranged joined cell)", "in the same DFT with GaSb ending in Sb, Ga₂ at 1.5 Å and TiIr₃ ending in TiIr, Ir₂ at 1.9 Å, which ranks 0.24 J/m² behind: electron barrier 0.60 eV, hole barrier 0.02 eV, dipole +0.05 eV and work of separation 3.41 J/m², with a bare ionisation energy of 5.03 eV for GaSb, a bare work function of 5.07 eV for TiIr₃ and Ir–Ga nearest across (its joined cell's furthest atom, of Sb, moved 1.43 Å; less sure, for a field in a slab, states deep in a bare slab's gap and a rearranged joined cell)"], "bonding": "shortest distance across 2.49 Å (Ir–Ga, the film's atom first); contacts within 1.17 times their covalent radii and 0.7 Å of both atoms' shortest: Ir–Ga 21.4 per nm² at 2.49–2.87 Å, Ir–Sb 21.4 per nm² at 2.57–3.10 Å", "structure": {"cell_A": [[0.0, 8.64, 0.0], [-8.64, 0.0, 0.0], [0.0, 0.0, 46.08]], "symbols": "Ga Sb Sb Ga Ga Sb Sb Ga Ga Sb Sb Ga Ga Sb Sb Ga Ga Sb Sb Ga Ga Sb Sb Ga Ga Sb Sb Ga Ga Sb Sb Ga Ga Sb Sb Ga Ga Sb Sb Ga Ga Sb Sb Ga Ga Sb Sb Ga Ga Sb Sb Ga Ga Sb Sb Ga Ga Sb Sb Ga Ga Sb Sb Ga Ti Ir Ir Ir Ti Ir Ir Ir Ti Ir Ir Ir Ti Ir Ir Ir Ti Ir Ir Ir Ti Ir Ir Ir Ti Ir Ir Ir Ti Ir Ir Ir Ti Ir Ir Ir Ti Ir Ir Ir Ti Ir Ir Ir Ti Ir Ir Ir Ti Ir Ir Ir Ti Ir Ir Ir Ti Ir Ir Ir", "substrate_atoms": 64, "positions_from_the_learned_potential_A": [[-4.31, 4.32, 6.67], [-6.8, 4.32, 6.79], [-1.82, 4.32, 6.79], [-2.16, 6.48, 8.4], [-2.16, 2.16, 8.4], [-8.64, 2.15, 9.97], [-0.0, 6.49, 9.97], [-0.0, 0.0, 11.49], [-0.0, 4.32, 11.49], [-6.48, 4.32, 13.02], [-2.16, 4.32, 13.02], [-6.48, 2.16, 14.54], [-6.48, 6.48, 14.54], [-0.0, 2.16, 16.07], [-0.0, 6.48, 16.07], [-4.32, 4.32, 17.6], [0.0, 4.32, 17.6], [-6.48, 4.32, 19.13], [-2.16, 4.32, 19.13], [-6.48, 2.16, 20.65], [-2.16, 2.16, 20.65], [0.0, 2.16, 22.18], [-0.0, 6.48, 22.18], [-4.32, 4.32, 23.71], [0.0, 4.32, 23.71], [-6.48, 4.83, 25.16], [-2.14, 4.18, 25.31], [-2.45, 6.7, 25.97], [-1.77, 3.61, 28.09], [-0.19, 0.63, 27.95], [-0.55, 6.28, 27.96], [-7.65, 3.21, 28.13], [-8.63, 8.64, 6.67], [-2.48, 0.0, 6.79], [-6.14, 8.64, 6.79], [-6.48, 2.16, 8.4], [-6.48, 6.48, 8.4], [-4.32, 6.47, 9.97], [-4.32, 2.17, 9.97], [-4.32, 4.32, 11.49], [-4.32, 0.0, 11.49], [-2.16, 0.0, 13.02], [-6.48, 0.0, 13.02], [-2.16, 6.48, 14.54], [-2.16, 2.16, 14.54], [-4.32, 6.48, 16.07], [-4.32, 2.16, 16.07], [0.0, 0.0, 17.6], [-4.32, 0.0, 17.6], [-2.16, 8.64, 19.13], [-6.48, 0.0, 19.13], [-2.16, 6.48, 20.65], [-6.48, 6.48, 20.65], [-4.32, 6.48, 22.18], [-4.32, 2.16, 22.18], [0.0, 0.0, 23.71], [-4.32, 0.0, 23.71], [-2.15, 0.51, 25.17], [-6.46, 8.5, 25.33], [-6.77, 2.39, 25.96], [-6.11, 7.94, 28.08], [-4.49, 4.91, 27.94], [-4.86, 1.94, 27.96], [-3.34, 7.52, 28.16], [-8.59, 0.39, 39.3], [-5.99, 8.16, 39.41], [-6.86, 1.25, 37.52], [-7.72, 7.3, 37.53], [-8.59, 0.39, 35.55], [-5.99, 8.17, 35.61], [-6.86, 1.25, 33.7], [-7.72, 7.3, 33.69], [-8.56, 0.38, 31.76], [-5.98, 8.19, 31.76], [-6.85, 1.24, 29.81], [-7.71, 7.3, 29.9], [-5.13, 2.12, 39.3], [-2.53, 1.25, 39.41], [-3.4, 2.98, 37.52], [-4.26, 0.39, 37.53], [-5.13, 2.12, 35.55], [-2.54, 1.25, 35.61], [-3.4, 2.98, 33.69], [-4.26, 0.39, 33.69], [-5.15, 2.13, 31.77], [-2.54, 1.25, 31.76], [-3.39, 2.97, 29.89], [-4.25, 0.38, 29.93], [-6.86, 5.58, 39.3], [-4.26, 4.71, 39.41], [-5.13, 6.44, 37.52], [-5.99, 3.84, 37.53], [-6.86, 5.58, 35.55], [-4.27, 4.71, 35.61], [-5.13, 6.44, 33.68], [-5.99, 3.85, 33.68], [-6.86, 5.57, 31.73], [-4.24, 4.7, 31.74], [-5.14, 6.45, 29.91], [-5.99, 3.84, 29.91], [-3.4, 7.3, 39.3], [-0.8, 6.44, 39.41], [-1.67, 8.16, 37.52], [-2.53, 5.57, 37.53], [-3.41, 7.3, 35.55], [-0.81, 6.44, 35.61], [-1.67, 8.17, 33.69], [-2.54, 5.58, 33.69], [-3.41, 7.26, 31.77], [-0.82, 6.44, 31.74], [-1.67, 8.17, 29.9], [-2.52, 5.55, 29.8], [-1.67, 3.85, 39.3], [-7.72, 2.98, 39.41], [-8.58, 4.71, 37.52], [-0.81, 2.12, 37.53], [-1.68, 3.85, 35.55], [-7.72, 2.98, 35.61], [-8.58, 4.71, 33.68], [-0.81, 2.12, 33.69], [-1.67, 3.89, 31.78], [-7.73, 2.95, 31.76], [-8.57, 4.69, 29.92], [-0.83, 2.13, 29.93]], "relaxed_positions_A": [[-4.31, 4.32, 6.67], [-6.8, 4.32, 6.79], [-1.82, 4.32, 6.79], [-2.16, 6.48, 8.4], [-2.16, 2.16, 8.4], [-8.64, 2.15, 9.97], [-0.0, 6.49, 9.97], [0.0, 0.0, 11.49], [0.0, 4.32, 11.49], [-6.48, 4.32, 13.02], [-2.16, 4.32, 13.02], [-6.48, 2.16, 14.54], [-6.48, 6.48, 14.54], [0.0, 2.16, 16.07], [0.0, 6.48, 16.07], [-4.32, 4.32, 17.6], [0.0, 4.32, 17.6], [-6.48, 4.32, 19.13], [-2.16, 4.32, 19.13], [-6.48, 2.16, 20.65], [-2.16, 2.16, 20.65], [0.0, 2.16, 22.18], [0.0, 6.48, 22.18], [-4.32, 4.32, 23.71], [0.0, 4.32, 23.71], [-6.46, 4.87, 25.15], [-2.15, 4.14, 25.32], [-2.39, 6.71, 25.97], [-1.77, 3.61, 28.17], [-0.21, 0.66, 27.98], [-0.52, 6.28, 28.04], [-7.66, 3.21, 28.18], [-8.63, 8.64, 6.67], [-2.48, 0.0, 6.79], [-6.14, 8.64, 6.79], [-6.48, 2.16, 8.4], [-6.48, 6.48, 8.4], [-4.32, 6.47, 9.97], [-4.32, 2.17, 9.97], [-4.32, 4.32, 11.49], [-4.32, 0.0, 11.49], [-2.16, 0.0, 13.02], [-6.48, 0.0, 13.02], [-2.16, 6.48, 14.54], [-2.16, 2.16, 14.54], [-4.32, 6.48, 16.07], [-4.32, 2.16, 16.07], [0.0, 0.0, 17.6], [-4.32, 0.0, 17.6], [-2.16, 8.64, 19.13], [-6.48, 0.0, 19.13], [-2.16, 6.48, 20.65], [-6.48, 6.48, 20.65], [-4.32, 6.48, 22.18], [-4.32, 2.16, 22.18], [0.0, 0.0, 23.71], [-4.32, 0.0, 23.71], [-2.15, 0.55, 25.19], [-6.47, 8.49, 25.35], [-6.78, 2.43, 25.97], [-6.14, 7.88, 28.15], [-4.52, 4.91, 27.98], [-4.91, 1.93, 28.05], [-3.33, 7.48, 28.24], [-8.58, 0.37, 39.35], [-5.98, 8.14, 39.46], [-6.85, 1.23, 37.57], [-7.71, 7.28, 37.58], [-8.58, 0.37, 35.6], [-5.98, 8.14, 35.66], [-6.85, 1.23, 33.75], [-7.71, 7.28, 33.74], [-8.56, 0.36, 31.85], [-5.98, 8.18, 31.82], [-6.86, 1.21, 29.84], [-7.7, 7.26, 30.01], [-5.12, 2.1, 39.35], [-2.52, 1.23, 39.46], [-3.39, 2.96, 37.57], [-4.25, 0.37, 37.58], [-5.12, 2.1, 35.6], [-2.53, 1.23, 35.66], [-3.4, 2.95, 33.74], [-4.25, 0.37, 33.75], [-5.14, 2.12, 31.85], [-2.54, 1.22, 31.81], [-3.39, 2.96, 29.96], [-4.24, 0.36, 30.0], [-6.85, 5.55, 39.35], [-4.25, 4.69, 39.46], [-5.12, 6.42, 37.57], [-5.98, 3.82, 37.58], [-6.85, 5.55, 35.6], [-4.26, 4.69, 35.66], [-5.12, 6.42, 33.74], [-5.98, 3.82, 33.74], [-6.86, 5.54, 31.82], [-4.23, 4.69, 31.8], [-5.14, 6.42, 29.99], [-5.99, 3.83, 29.96], [-3.39, 7.28, 39.35], [-0.8, 6.41, 39.46], [-1.66, 8.14, 37.57], [-2.53, 5.55, 37.58], [-3.4, 7.28, 35.6], [-0.8, 6.42, 35.66], [-1.66, 8.15, 33.74], [-2.53, 5.55, 33.74], [-3.4, 7.25, 31.85], [-0.83, 6.42, 31.81], [-1.64, 8.15, 29.95], [-2.51, 5.53, 29.88], [-1.66, 3.83, 39.35], [-7.71, 2.96, 39.46], [-8.58, 4.69, 37.57], [-0.8, 2.09, 37.58], [-1.67, 3.83, 35.6], [-7.71, 2.96, 35.66], [-8.57, 4.69, 33.74], [-0.8, 2.09, 33.75], [-1.65, 3.86, 31.88], [-7.71, 2.92, 31.8], [-8.57, 4.67, 30.0], [-0.83, 2.11, 30.01]], "largest_force_eV_per_A": 0.032}, "notes_on_the_results": {"warnings": ["GaSb's bare levels, and so the dipole, are those of its partly filled plane, and may be far from a real surface's. So may the line-up, where the crystals hardly bond.", "The Fermi level has reached r²SCAN's own valence band, whose carriers hold it back, so the barriers are less sure. The edges are read just behind the relaxed atoms.", "A negative barrier's size isn't reliable, since the edges were corrected after the charge had settled, and the k-mesh misses the band's extremum. It means that there is little or no barrier, and that the other is about the gap.", "The joined cell has rearranged, moving an atom of Ga in GaSb by 2.2 Å, and another search could end elsewhere.", "Alone, the slab of GaSb has rearranged, moving an atom of Ga by 1.3 Å. Its bare levels are that slab's, and the work is measured against it."]}, "run_times": ["structure search with the learned potential PET-MAD and D3 (124 atoms): 267 s on 16 vCPUs (Intel Xeon).", "r²SCAN+rVV10 potentials and edges of a bulk crystal in our DFT code (2 atoms): 4 s on 16 vCPUs (AMD EPYC).", "HSE06 band edges of a bulk crystal in our DFT code (2 atoms): 8 s on 16 vCPUs (AMD EPYC).", "r²SCAN+rVV10 relaxation of a slab in our DFT code, 7 runs (60 to 124 atoms): 28 to 603 s each on 16 vCPUs (AMD EPYC, Intel Xeon).", "r²SCAN+rVV10 single point of a slab in our DFT code, 5 runs (60 to 124 atoms): 25 to 517 s each on 16 vCPUs (AMD EPYC, Intel Xeon).", "r²SCAN+rVV10 single point of a slab in our DFT code, 2 runs (124 atoms): 206 to 276 s each on 60 vCPUs (AMD EPYC, Intel Xeon)."]}